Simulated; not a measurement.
{"material": "P-1 Te₃SeO₈(001) on P4/nmm LaOF(100)", "family": "junctions of semiconductors and insulators", "design": {"substrate": "LaOF", "film": "Te3SeO8", "fit": 1}, "method": "One abrupt interface between two stoichiometric slabs in vacuum, at 0 K, with the film strained to the substrate. Indices are on the axes of each space group's standard setting. Each crystal was relaxed beforehand in r²SCAN+rVV10 in VASP. The learned potential PET-MAD ranked its faces and endings, and with D3 chose the arrangement, and but for magnetic metals and some other magnets set the film's thinning and inner displacements and each slab's far face, which DFT holds as they are. r²SCAN+rVV10 in our DFT code (PAW, 480 eV, dipole correction) relaxed up to 6 Å on each side of the interface, and the same atoms of each slab alone, for up to three pairs of endings. The values are those of the pair with the highest work of separation less the cost of its two cuts, which is the potential's less what the bare slabs gain in DFT. Band edges are those of the unstrained bulk crystals in HSE06, plus any spin–orbit shift from r²SCAN in VASP, lined up by the atoms' potentials in each slab's middle, and followed to the interface along any field there.", "check_against_measurements": {"summary": "The valence offsets were compared with published measurements on 103 pairs, whatever face was measured, and the conduction offsets on 40, many of them derived from measured gaps. They were 0.91 and 0.93 eV off (root mean square). Half of the valence offsets were within 0.38 eV, but 19 missed by over 1 eV, and the worst by 3.9 eV. Sorted afterwards, those with a face that is said to be made neutral by a partly filled plane, or with a warning of a field, did no better than predicting no change, and those with a gap of over 6 eV were about 1.2 eV off. The work and the dipole are unchecked. About a fifth of the library was added after this comparison: most of its magnets, ordered alloys and semimetals, every crystal of over 24 atoms, and those with Pr, Nd or a noble gas.", "properties": {"valence offset": {"bar": "missed, with a mean error in a change of 0.92 eV, against a bar of 0.35 and 1.76 for predicting no change", "least_change_taken_as_resolved": "0.95 eV"}, "conduction offset": {"bar": "missed, with a mean error in a change of 0.70 eV, against a bar of 0.35 and 1.42 for predicting no change", "least_change_taken_as_resolved": "0.95 eV"}}}, "warnings": ["Nothing tests how far the two crystals would react in time, or whether this interface could be grown. Other faces, endings or oxygen contents can give very different values."], "caution": "Some of these results are doubtful; see the notes after them.", "substrate": {"formula": "LaOF", "space_group": "P4/nmm", "lattice_lengths_A": [4.059, 4.059, 5.797], "face": "(100)", "cells_in_the_ending": 1, "outer_planes_before_relaxing": "LaOF, LaOF at 2.0 Å", "on_the_relaxed_bare_face": "each element's outermost atom lies at a depth of 0.0 Å for O, 0.1 Å for F and 0.1 Å for La", "hse06_gap_eV": 6.39, "r2scan_rvv10_gap_without_spin_orbit_coupling_eV": 5.02, "spin_orbit_coupling_included": true, "bare_ionisation_energy_eV": 5.82, "bare_electron_affinity_eV": -0.57}, "film": {"formula": "Te3SeO8", "space_group": "P-1", "lattice_lengths_A": [4.82, 6.884, 11.48], "face": "(001)", "cells_in_the_ending": 1, "outer_planes_before_relaxing": "SeO, O at 0.8 Å, TeO₂ at 1.5 Å, TeO₂ at 2.8 Å", "on_the_relaxed_bare_face": "each element's outermost atom lies at a depth of 0.0 Å for O, 0.2 Å for Se and 1.3 Å for Te", "note": "The lattice lengths are the unstrained crystal's, and the bare levels the strained film's.", "hse06_gap_eV": 3.92, "r2scan_rvv10_gap_without_spin_orbit_coupling_eV": 3.23, "spin_orbit_coupling_included": true, "bare_ionisation_energy_eV": 6.84, "bare_electron_affinity_eV": 2.93}, "fit": "3 cells of Te₃SeO₈(001) on 4 of LaOF(100), with [1-10] along [011], in 94.1 Å² and 252 atoms; the film is strained by +2.9% and −2.1% in the plane and +0.5% along its normal", "values": {"valence_offset_eV": 0.24, "conduction_offset_eV": -2.24, "work_of_separation_J_per_m2": 0.51, "shortest_distance_across_A": 1.74, "interface_dipole_eV": 1.26, "alignment": "straddling (type I), with the lower conduction edge in Te₃SeO₈ and the higher valence edge in Te₃SeO₈"}, "standard_errors": {}, "definitions": {"valence_offset_eV": "The film's valence edge less the substrate's.", "conduction_offset_eV": "The film's conduction edge less the substrate's.", "work_of_separation_J_per_m2": "The energy to part the interface into two relaxed slabs, with the film still strained.", "shortest_distance_across_A": "The shortest distance between an atom of the substrate and one of the film.", "interface_dipole_eV": "How far joining raises the film's levels against the substrate's, from where a common vacuum level puts them."}, "search": ["the learned potential PET-MAD, with D3's dispersion, relaxed 32 placings, and has a work of separation of 0.50 J/m² for this one", "LaOF ends, before relaxing and in one cell of its face, in LaOF, LaOF at 2.0 Å", "Te₃SeO₈ ends, before relaxing and in one cell of its face, in SeO, O at 0.8 Å, TeO₂ at 1.5 Å, TeO₂ at 2.8 Å"], "other_endings": [], "bonding": "shortest distance across 1.74 Å (Se–O, the film's atom first); contacts within 1.17 times their covalent radii and 0.7 Å of both atoms' shortest: Se–O 1.1 per nm² at 1.74 Å, O–La 4.3 per nm² at 2.58–3.00 Å", "structure": {"cell_A": [[4.059, 5.797, 0.0], [-12.176, 5.797, 0.0], [0.0, 0.0, 53.76]], "symbols": "La O F La O F La O F La O F La O F La O F La O F La O F La O F La O F La O F La O F La O F La O F La O F La O F La O F La O F La O F La O F La O F La O F La O F La O F La O F La O F La O F La O F La O F La O F La O F La O F La O F La O F La O F La O F O Se O Te O O Te O O Te O O O O Te O O Te O O Te O Se O O Se O Te O O Te O O Te O O O O Te O O Te O O Te O Se O O Se O Te O O Te O O Te O O O O Te O O Te O O Te O Se O O Se O Te O O Te O O Te O O O O Te O O Te O O Te O Se O O Se O Te O O Te O O Te O O O O Te O O Te O O Te O Se O O Se O Te O O Te O O Te O O O O Te O O Te O O Te O Se O", "substrate_atoms": 108, "positions_from_the_learned_potential_A": [[-6.09, 7.09, 7.27], [-8.11, 5.92, 7.18], [-8.11, 8.69, 7.25], [-8.12, 10.37, 9.11], [-6.09, 5.85, 9.18], [-6.09, 8.71, 9.2], [-6.09, 7.05, 11.27], [-8.12, 5.79, 11.23], [-8.12, 8.7, 11.23], [-8.12, 10.34, 13.27], [-6.09, 5.8, 13.27], [-6.09, 8.7, 13.27], [-6.09, 7.05, 15.3], [-8.12, 5.8, 15.3], [-8.12, 8.7, 15.3], [-8.12, 10.34, 17.33], [-6.09, 5.8, 17.33], [-6.09, 8.7, 17.33], [-6.09, 7.04, 19.4], [-8.1, 5.78, 19.35], [-8.12, 8.68, 19.34], [-8.12, 10.33, 21.48], [-6.08, 5.8, 21.44], [-6.11, 8.66, 21.4], [-6.08, 6.99, 23.43], [-8.15, 5.89, 23.38], [-8.11, 8.65, 23.3], [-2.03, 7.09, 7.27], [-4.05, 5.92, 7.18], [-4.05, 8.69, 7.25], [-8.12, 4.57, 9.11], [-2.03, 5.85, 9.18], [-6.09, 2.91, 9.2], [-2.03, 7.05, 11.27], [-4.06, 5.79, 11.23], [-4.06, 8.7, 11.23], [-8.12, 4.54, 13.27], [-2.03, 5.8, 13.27], [-2.03, 8.7, 13.27], [-2.03, 7.05, 15.3], [-4.06, 5.8, 15.3], [-4.06, 8.7, 15.3], [-8.12, 4.54, 17.33], [-2.03, 5.8, 17.33], [-2.03, 8.7, 17.33], [-2.03, 7.05, 19.36], [-4.06, 5.78, 19.36], [-4.07, 8.68, 19.34], [-8.13, 4.54, 21.5], [-2.01, 5.82, 21.39], [-6.08, 2.9, 21.34], [-2.05, 7.08, 23.3], [-4.03, 5.87, 23.41], [-4.07, 8.58, 23.2], [-10.15, 7.09, 7.27], [0.0, 0.12, 7.18], [0.01, 2.89, 7.25], [-0.0, 4.57, 9.11], [-10.15, 5.85, 9.18], [2.03, 2.91, 9.2], [-10.15, 7.05, 11.27], [-8.12, 11.59, 11.23], [0.0, 2.9, 11.23], [-0.0, 4.54, 13.27], [-10.15, 5.8, 13.27], [2.03, 2.9, 13.27], [-10.15, 7.05, 15.3], [0.0, 0.0, 15.3], [-0.0, 2.9, 15.3], [-0.0, 4.54, 17.33], [-10.15, 5.8, 17.33], [2.03, 2.9, 17.33], [-10.14, 7.03, 19.35], [-8.12, 11.58, 19.34], [0.01, 2.89, 19.33], [0.02, 4.56, 21.45], [-10.16, 5.77, 21.33], [2.01, 2.89, 21.35], [-10.18, 7.08, 23.27], [-0.0, 0.15, 23.33], [-0.02, 2.92, 23.32], [-2.03, 1.3, 7.27], [0.0, 5.92, 7.18], [-4.05, 2.89, 7.25], [-4.06, 4.57, 9.11], [2.03, 5.85, 9.18], [-2.03, 2.91, 9.2], [-2.03, 1.25, 11.27], [-0.0, 5.79, 11.23], [-4.06, 2.9, 11.23], [-4.06, 4.54, 13.27], [2.03, 5.8, 13.27], [-2.03, 2.9, 13.27], [-2.03, 1.25, 15.3], [-0.0, 5.8, 15.3], [-4.06, 2.9, 15.3], [-4.06, 4.54, 17.33], [2.03, 5.8, 17.33], [-2.03, 2.9, 17.33], [-2.02, 1.25, 19.36], [-0.0, 5.79, 19.34], [-4.05, 2.89, 19.33], [-4.06, 4.55, 21.49], [2.02, 5.82, 21.37], [-2.01, 2.91, 21.36], [-1.99, 1.32, 23.34], [0.04, 5.89, 23.37], [-4.07, 2.83, 23.26], [-8.98, 8.26, 46.58], [1.54, 2.79, 46.31], [-11.26, 7.09, 45.75], [2.18, 6.33, 45.22], [-1.97, 2.43, 45.17], [1.56, 3.75, 44.92], [-1.38, 3.97, 43.94], [-8.55, 7.96, 43.8], [-0.54, 0.4, 43.67], [-9.62, 9.07, 42.57], [-10.86, 7.61, 42.57], [-1.68, 2.78, 42.31], [-8.46, 8.42, 41.19], [0.69, 3.6, 40.93], [-0.54, 2.14, 40.92], [2.54, 5.06, 39.76], [-1.56, 3.26, 39.67], [-8.79, 7.31, 39.53], [0.59, 1.73, 38.55], [-8.29, 8.85, 38.32], [-2.84, 3.03, 38.27], [0.98, 4.24, 37.66], [0.53, 2.67, 37.13], [-1.17, 2.84, 36.88], [-3.62, 3.81, 35.36], [-8.03, 7.85, 35.1], [0.98, 4.35, 34.57], [-1.95, 3.62, 33.97], [0.77, 1.67, 33.91], [1.39, 6.86, 33.68], [1.3, 3.21, 32.72], [-3.22, 3.38, 32.57], [-0.56, 3.54, 32.48], [2.51, 6.43, 31.34], [1.28, 4.97, 31.32], [0.96, 2.11, 31.06], [-3.26, 3.79, 29.77], [-8.79, 8.85, 29.86], [-9.95, 7.33, 29.73], [-1.47, 2.39, 28.42], [1.18, 2.71, 28.49], [-3.37, 2.64, 28.19], [0.19, 4.71, 27.32], [0.21, 0.46, 27.22], [0.0, 2.38, 27.05], [1.32, 6.63, 25.87], [-8.59, 7.87, 26.11], [-10.27, 8.02, 25.72], [0.49, 6.33, 46.58], [-1.17, 6.66, 46.31], [-1.79, 5.15, 45.75], [-4.58, 4.39, 45.22], [-4.68, 6.29, 45.17], [-1.15, 7.62, 44.92], [-4.08, 7.83, 43.94], [0.92, 6.03, 43.8], [-3.25, 4.26, 43.67], [-0.15, 7.14, 42.57], [-1.39, 5.68, 42.57], [-4.39, 6.65, 42.31], [1.01, 6.48, 41.19], [-2.02, 7.47, 40.93], [-3.25, 6.01, 40.92], [-4.22, 3.13, 39.76], [-4.27, 7.12, 39.67], [0.68, 5.38, 39.53], [-2.12, 5.59, 38.55], [1.18, 6.92, 38.32], [-5.55, 6.89, 38.27], [-1.72, 8.11, 37.66], [-2.18, 6.53, 37.13], [-3.87, 6.71, 36.88], [-6.33, 7.67, 35.36], [1.44, 5.92, 35.1], [-1.72, 8.21, 34.57], [-4.65, 7.49, 33.97], [-1.94, 5.53, 33.91], [-5.38, 4.93, 33.68], [-1.41, 7.07, 32.72], [-5.92, 7.24, 32.57], [-3.26, 7.41, 32.48], [-4.25, 4.5, 31.34], [-5.49, 3.04, 31.32], [-1.75, 5.97, 31.06], [-5.85, 7.73, 29.88], [0.66, 6.8, 29.65], [-0.56, 5.33, 29.68], [-4.25, 6.15, 28.57], [-1.68, 6.44, 28.45], [-6.12, 6.49, 28.38], [-5.73, 3.59, 27.7], [-2.88, 4.22, 26.96], [-2.93, 6.12, 27.04], [-5.95, 5.63, 26.05], [0.26, 5.34, 25.65], [-1.31, 6.18, 25.69], [-6.28, 4.39, 46.58], [-7.93, 4.72, 46.31], [-4.49, 9.02, 45.75], [-7.29, 8.26, 45.22], [-7.39, 10.16, 45.17], [-7.92, 5.68, 44.92], [-10.85, 5.9, 43.94], [-5.85, 4.1, 43.8], [-5.96, 8.13, 43.67], [-6.92, 5.21, 42.57], [-4.1, 9.55, 42.57], [-7.1, 10.51, 42.31], [-5.76, 4.55, 41.19], [-8.78, 5.53, 40.93], [-5.95, 9.87, 40.92], [-6.93, 6.99, 39.76], [-6.98, 10.98, 39.67], [-6.09, 3.44, 39.53], [-4.82, 9.45, 38.55], [-5.58, 4.99, 38.32], [-8.25, 10.76, 38.27], [-8.49, 6.18, 37.66], [-8.94, 4.6, 37.13], [-6.58, 10.57, 36.88], [3.14, 5.74, 35.36], [-5.32, 3.99, 35.1], [-8.49, 6.28, 34.57], [-11.42, 5.55, 33.97], [-4.65, 9.4, 33.91], [-8.08, 8.79, 33.68], [-8.17, 5.14, 32.72], [3.55, 5.31, 32.57], [-10.03, 5.48, 32.48], [-6.96, 8.36, 31.34], [-8.19, 6.9, 31.32], [-4.45, 9.84, 31.06], [3.68, 5.87, 29.93], [-6.17, 5.01, 30.02], [-3.18, 9.22, 29.79], [-6.83, 10.12, 28.63], [-8.3, 4.49, 28.5], [-8.67, 10.56, 28.29], [-8.67, 7.11, 27.62], [-5.66, 8.06, 27.11], [-5.49, 9.95, 27.11], [-8.16, 9.5, 26.42], [-6.08, 3.94, 26.05], [-3.69, 9.38, 25.97]], "relaxed_positions_A": [[-6.09, 7.09, 7.27], [-8.11, 5.92, 7.18], [-8.11, 8.69, 7.25], [-8.12, 10.37, 9.11], [-6.09, 5.85, 9.18], [-6.09, 8.71, 9.2], [-6.09, 7.05, 11.27], [-8.12, 5.79, 11.23], [-8.12, 8.7, 11.23], [-8.12, 10.34, 13.27], [-6.09, 5.8, 13.27], [-6.09, 8.7, 13.27], [-6.09, 7.05, 15.3], [-8.12, 5.8, 15.3], [-8.12, 8.7, 15.3], [-8.12, 10.34, 17.33], [-6.09, 5.8, 17.33], [-6.09, 8.7, 17.33], [-6.09, 7.05, 19.38], [-8.11, 5.8, 19.35], [-8.12, 8.7, 19.35], [-8.11, 10.36, 21.46], [-6.08, 5.8, 21.45], [-6.13, 8.68, 21.37], [-6.13, 6.98, 23.43], [-8.17, 5.89, 23.38], [-8.08, 8.66, 23.27], [-2.03, 7.09, 7.27], [-4.05, 5.92, 7.18], [-4.05, 8.69, 7.25], [-8.12, 4.57, 9.11], [-2.03, 5.85, 9.18], [-6.09, 2.91, 9.2], [-2.03, 7.05, 11.27], [-4.06, 5.79, 11.23], [-4.06, 8.7, 11.23], [-8.12, 4.54, 13.27], [-2.03, 5.8, 13.27], [-2.03, 8.7, 13.27], [-2.03, 7.05, 15.3], [-4.06, 5.8, 15.3], [-4.06, 8.7, 15.3], [-8.12, 4.54, 17.33], [-2.03, 5.8, 17.33], [-2.03, 8.7, 17.33], [-2.04, 7.07, 19.34], [-4.04, 5.79, 19.39], [-4.06, 8.69, 19.34], [-8.16, 4.55, 21.45], [-1.97, 5.85, 21.46], [-6.12, 2.93, 21.34], [-2.2, 7.16, 23.31], [-4.04, 5.86, 23.42], [-4.13, 8.59, 23.19], [-10.15, 7.09, 7.27], [0.0, 0.12, 7.18], [0.01, 2.89, 7.25], [-0.0, 4.57, 9.11], [-10.15, 5.85, 9.18], [2.03, 2.91, 9.2], [-10.15, 7.05, 11.27], [-8.12, 11.59, 11.23], [0.0, 2.9, 11.23], [0.0, 4.54, 13.27], [-10.15, 5.8, 13.27], [2.03, 2.9, 13.27], [-10.15, 7.05, 15.3], [0.0, 0.0, 15.3], [0.0, 2.9, 15.3], [0.0, 4.54, 17.33], [-10.15, 5.8, 17.33], [2.03, 2.9, 17.33], [-10.14, 7.05, 19.33], [-8.14, 11.61, 19.36], [0.01, 2.93, 19.36], [0.02, 4.55, 21.35], [-10.16, 5.8, 21.33], [2.01, 2.93, 21.34], [-10.14, 7.12, 23.28], [0.02, 0.2, 23.31], [-0.0, 2.99, 23.33], [-2.03, 1.3, 7.27], [0.0, 5.92, 7.18], [-4.05, 2.89, 7.25], [-4.06, 4.57, 9.11], [2.03, 5.85, 9.18], [-2.03, 2.91, 9.2], [-2.03, 1.25, 11.27], [-0.0, 5.79, 11.23], [-4.06, 2.9, 11.23], [-4.06, 4.54, 13.27], [2.03, 5.8, 13.27], [-2.03, 2.9, 13.27], [-2.03, 1.25, 15.3], [0.0, 5.8, 15.3], [-4.06, 2.9, 15.3], [-4.06, 4.54, 17.33], [2.03, 5.8, 17.33], [-2.03, 2.9, 17.33], [-2.03, 1.27, 19.34], [-0.0, 5.79, 19.35], [-4.06, 2.89, 19.36], [-4.06, 4.55, 21.47], [1.97, 5.87, 21.44], [-1.97, 2.95, 21.33], [-1.86, 1.41, 23.33], [0.07, 5.79, 23.56], [-4.07, 2.71, 23.16], [-8.97, 8.2, 46.59], [1.55, 2.73, 46.32], [-11.25, 7.02, 45.76], [2.19, 6.26, 45.23], [-1.96, 2.37, 45.18], [1.56, 3.69, 44.93], [-1.37, 3.9, 43.95], [-8.54, 7.9, 43.81], [-0.53, 0.34, 43.68], [-9.61, 9.01, 42.58], [-10.85, 7.55, 42.58], [-1.67, 2.72, 42.32], [-8.45, 8.35, 41.2], [0.7, 3.54, 40.94], [-0.53, 2.08, 40.93], [2.55, 4.99, 39.78], [-1.56, 3.19, 39.68], [-8.78, 7.24, 39.54], [0.6, 1.66, 38.56], [-8.28, 8.79, 38.33], [-2.83, 2.97, 38.28], [0.99, 4.18, 37.68], [0.54, 2.6, 37.14], [-1.16, 2.78, 36.89], [-3.61, 3.74, 35.37], [-8.02, 7.79, 35.11], [0.99, 4.28, 34.58], [-1.94, 3.56, 33.98], [0.78, 1.6, 33.92], [1.4, 6.8, 33.69], [1.31, 3.14, 32.73], [-3.21, 3.31, 32.58], [-0.55, 3.48, 32.49], [2.52, 6.37, 31.35], [1.29, 4.9, 31.33], [0.97, 2.04, 31.07], [-3.3, 3.69, 29.78], [-8.73, 8.81, 29.96], [-9.9, 7.33, 29.75], [-1.48, 2.33, 28.45], [1.28, 2.74, 28.57], [-3.38, 2.54, 28.23], [-0.01, 4.58, 27.59], [0.26, 0.56, 27.29], [0.01, 2.64, 27.17], [1.32, 6.58, 25.69], [-8.46, 7.94, 26.07], [-10.1, 8.14, 25.65], [0.5, 6.26, 46.59], [-1.16, 6.59, 46.32], [-1.78, 5.09, 45.76], [-4.57, 4.33, 45.23], [-4.67, 6.23, 45.18], [-1.14, 7.55, 44.93], [-4.07, 7.77, 43.95], [0.93, 5.97, 43.81], [-3.24, 4.2, 43.68], [-0.14, 7.08, 42.58], [-1.38, 5.62, 42.58], [-4.38, 6.58, 42.32], [1.02, 6.42, 41.2], [-2.01, 7.4, 40.94], [-3.24, 5.94, 40.93], [-4.21, 3.06, 39.78], [-4.26, 7.06, 39.68], [0.69, 5.31, 39.54], [-2.11, 5.53, 38.56], [1.19, 6.85, 38.33], [-5.54, 6.83, 38.28], [-1.71, 8.04, 37.68], [-2.17, 6.47, 37.14], [-3.86, 6.64, 36.89], [-6.32, 7.61, 35.37], [1.45, 5.86, 35.11], [-1.72, 8.15, 34.58], [-4.64, 7.42, 33.98], [-1.93, 5.47, 33.92], [-5.37, 4.86, 33.69], [-1.4, 7.01, 32.73], [-5.91, 7.18, 32.58], [-3.25, 7.34, 32.49], [-4.24, 4.43, 31.35], [-5.48, 2.97, 31.33], [-1.74, 5.91, 31.07], [-5.85, 7.69, 29.89], [0.67, 6.7, 29.61], [-0.56, 5.21, 29.62], [-4.26, 6.1, 28.58], [-1.7, 6.38, 28.48], [-6.12, 6.48, 28.39], [-5.7, 3.5, 27.72], [-2.91, 4.18, 26.99], [-2.95, 6.06, 27.08], [-5.91, 5.58, 26.08], [0.18, 5.43, 25.26], [-1.34, 6.25, 25.62], [-6.27, 4.33, 46.59], [-7.92, 4.66, 46.32], [-4.48, 8.95, 45.76], [-7.28, 8.19, 45.23], [-7.38, 10.09, 45.18], [-7.91, 5.62, 44.93], [-10.84, 5.83, 43.95], [-5.84, 4.03, 43.81], [-5.95, 8.06, 43.68], [-6.91, 5.14, 42.58], [-4.09, 9.48, 42.58], [-7.09, 10.45, 42.32], [-5.75, 4.49, 41.2], [-8.77, 5.47, 40.94], [-5.95, 9.81, 40.93], [-6.92, 6.93, 39.78], [-6.97, 10.92, 39.68], [-6.08, 3.38, 39.54], [-4.81, 9.39, 38.56], [-5.57, 4.92, 38.33], [-8.24, 10.7, 38.28], [-8.48, 6.11, 37.68], [-8.93, 4.53, 37.14], [-6.57, 10.51, 36.89], [3.15, 5.67, 35.37], [-5.31, 3.93, 35.11], [-8.48, 6.21, 34.58], [-11.41, 5.49, 33.98], [-4.64, 9.33, 33.92], [-8.07, 8.73, 33.69], [-8.16, 5.08, 32.73], [3.56, 5.25, 32.58], [-10.02, 5.41, 32.49], [-6.95, 8.3, 31.35], [-8.18, 6.84, 31.33], [-4.44, 9.77, 31.07], [3.68, 5.84, 29.94], [-6.16, 4.96, 30.05], [-3.16, 9.19, 29.8], [-6.79, 10.13, 28.64], [-8.26, 4.46, 28.51], [-8.59, 10.67, 28.21], [-8.56, 7.19, 27.57], [-5.6, 8.04, 27.17], [-5.48, 9.93, 27.15], [-7.98, 9.57, 26.38], [-6.03, 3.88, 26.07], [-3.62, 9.31, 25.95]], "largest_force_eV_per_A": 0.048}, "notes_on_the_results": {"warnings": ["In the joined cell, through much of the slab of Te₃SeO₈, some distances between neighbours have changed by about 0.3 Å beyond any strain, so it may no longer have the structure that is named."]}, "run_times": ["structure search with the learned potential PET-MAD and D3 (252 atoms): 809 s on 16 vCPUs (AMD EPYC).", "r²SCAN+rVV10 potentials and edges of a bulk crystal in our DFT code, 2 runs (6 to 24 atoms): 4 to 10 s each on 16 vCPUs (AMD EPYC).", "HSE06 band edges of a bulk crystal in our DFT code, 2 runs (6 to 24 atoms): 8 to 25 s each on 16 vCPUs (AMD EPYC).", "r²SCAN+rVV10 relaxation of a slab in our DFT code, 4 runs (108 to 252 atoms): 166 to 2,521 s each on 16 vCPUs (Intel Xeon).", "r²SCAN+rVV10 single point of a slab in our DFT code, 3 runs (108 to 252 atoms): 127 to 627 s each on 16 vCPUs (Intel Xeon)."]}